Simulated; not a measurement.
{"material": "F-43m InSb(110) on Pbam Bi₂Al₄O₉(010)", "family": "junctions of semiconductors and insulators", "design": {"substrate": "Bi2Al4O9", "film": "InSb", "fit": 1}, "method": "One abrupt interface between two stoichiometric slabs in vacuum, at 0 K, with the film strained to the substrate. Indices are on the axes of each space group's standard setting. Each crystal was relaxed beforehand in r²SCAN+rVV10 in VASP. The learned potential PET-MAD ranked its faces and endings, and with D3 chose the arrangement, and but for magnetic metals and some other magnets set the film's thinning and inner displacements and each slab's far face, which DFT holds as they are. r²SCAN+rVV10 in our DFT code (PAW, 480 eV, dipole correction) relaxed up to 6 Å on each side of the interface, and the same atoms of each slab alone, for up to three pairs of endings. The values are those of the pair with the highest work of separation less the cost of its two cuts, which is the potential's less what the bare slabs gain in DFT. Band edges are those of the unstrained bulk crystals in HSE06, plus any spin–orbit shift from r²SCAN in VASP, lined up by the atoms' potentials in each slab's middle, and followed to the interface along any field there.", "check_against_measurements": {"summary": "The valence offsets were compared with published measurements on 103 pairs, whatever face was measured, and the conduction offsets on 40, many of them derived from measured gaps. They were 0.91 and 0.93 eV off (root mean square). Half of the valence offsets were within 0.38 eV, but 19 missed by over 1 eV, and the worst by 3.9 eV. Sorted afterwards, those with a face that is said to be made neutral by a partly filled plane, or with a warning of a field, did no better than predicting no change, and those with a gap of over 6 eV were about 1.2 eV off. The work and the dipole are unchecked. About a fifth of the library was added after this comparison: most of its magnets, ordered alloys and semimetals, every crystal of over 24 atoms, and those with Pr, Nd or a noble gas.", "properties": {"valence offset": {"bar": "missed, with a mean error in a change of 0.92 eV, against a bar of 0.35 and 1.76 for predicting no change", "least_change_taken_as_resolved": "0.95 eV"}, "conduction offset": {"bar": "missed, with a mean error in a change of 0.70 eV, against a bar of 0.35 and 1.42 for predicting no change", "least_change_taken_as_resolved": "0.95 eV"}}}, "known_limit": "Our DFT code often warns that a k-mesh, which is shifted off Γ, lacks the crystal's symmetry. For 107 bulk crystals with that warning, the HSE06 gaps were within 0.1 eV of VASP's. Its effect on the slabs is untested.", "warnings": ["Only those faces of Bi₂Al₄O₉ that have small cells were tried, so it may have one of lower energy.", "Nothing tests how far the two crystals would react in time, or whether this interface could be grown. Other faces, endings or oxygen contents can give very different values."], "caution": "Some of these results are doubtful; see the notes after them.", "substrate": {"formula": "Bi2Al4O9", "space_group": "Pbam", "lattice_lengths_A": [7.695, 8.102, 5.677], "face": "(010)", "cells_in_the_ending": 1, "outer_planes_before_relaxing": "Bi, O₂ at 0.3 Å, Al at 1.4 Å, O₂ at 2.1 Å", "on_the_relaxed_bare_face": "each element's outermost atom lies at a depth of 0.0 Å for Bi, 0.3 Å for O and 1.5 Å for Al", "hse06_gap_eV": 3.86, "r2scan_rvv10_gap_without_spin_orbit_coupling_eV": 3.17, "spin_orbit_coupling_included": true, "bare_ionisation_energy_eV": 6.43, "bare_electron_affinity_eV": 2.57}, "film": {"formula": "InSb", "space_group": "F-43m", "lattice_lengths_A": [6.528, 6.528, 6.528], "face": "(110)", "cells_in_the_ending": 1, "outer_planes_before_relaxing": "InSb, InSb at 2.3 Å", "on_the_relaxed_bare_face": "each element's outermost atom lies at a depth of 0.0 Å for Sb and 0.8 Å for In", "note": "The lattice lengths are the unstrained crystal's, and the bare levels the strained film's.", "hse06_gap_eV": 0.09, "r2scan_rvv10_gap_without_spin_orbit_coupling_eV": 0.09, "spin_orbit_coupling_included": true, "bare_ionisation_energy_eV": 4.53, "bare_electron_affinity_eV": 4.45}, "fit": "3 cells of InSb(110) on 2 of Bi₂Al₄O₉(010), with [1-1-2] along [100], in 87.4 Å² and 210 atoms; the film is strained by +0.4% and −3.7% in the plane and +1.5% along its normal", "values": {"valence_offset_eV": 2.44, "conduction_offset_eV": -1.34, "work_of_separation_J_per_m2": 0.22, "shortest_distance_across_A": 2.27, "interface_dipole_eV": 0.54, "alignment": "straddling (type I), with the lower conduction edge in InSb and the higher valence edge in InSb"}, "standard_errors": {}, "definitions": {"valence_offset_eV": "The film's valence edge less the substrate's.", "conduction_offset_eV": "The film's conduction edge less the substrate's.", "work_of_separation_J_per_m2": "The energy to part the interface into two relaxed slabs, with the film still strained.", "shortest_distance_across_A": "The shortest distance between an atom of the substrate and one of the film.", "interface_dipole_eV": "How far joining raises the film's levels against the substrate's, from where a common vacuum level puts them."}, "search": ["the learned potential PET-MAD, with D3's dispersion, relaxed 32 placings, and has a work of separation of 0.22 J/m² for this one", "Bi₂Al₄O₉ ends, before relaxing and in one cell of its face, in Bi, O₂ at 0.3 Å, Al at 1.4 Å, O₂ at 2.1 Å", "InSb ends, before relaxing and in one cell of its face, in InSb, InSb at 2.3 Å"], "other_endings": [], "bonding": "shortest distance across 2.27 Å (In–O, the film's atom first); contacts within 1.17 times their covalent radii and 0.7 Å of both atoms' shortest: In–O 1.1 per nm² at 2.27 Å, Sb–Bi 1.1 per nm² at 3.23 Å, In–Bi 1.1 per nm² at 3.26 Å", "structure": {"cell_A": [[0.0, 7.695, 0.0], [-11.353, 0.0, 0.0], [0.0, 0.0, 60.48]], "symbols": "Bi O O Al O O Al Al O O O Al Bi O O O O Bi Al O O Al Al O O O Al Bi O O O O Bi Al O O Al Al O O O Al Bi O O O O Bi Al O O Al Al O O O Al Bi O O O O Bi Al O O Al Al O O O Al O O Bi Bi O O Al O O Al Al O O O Al Bi O O O O Bi Al O O Al Al O O O Al Bi O O O O Bi Al O O Al Al O O O Al Bi O O O O Bi Al O O Al Al O O O Al Bi O O O O Bi Al O O Al Al O O O Al O O Bi In Sb In Sb In Sb In Sb In Sb In Sb In Sb In Sb In Sb In Sb In Sb In Sb In Sb In Sb In Sb In Sb In Sb In Sb In Sb In Sb In Sb In Sb In Sb In Sb In Sb In Sb In Sb In Sb In Sb In Sb", "substrate_atoms": 150, "positions_from_the_learned_potential_A": [[-5.78, 1.95, 7.73], [-4.01, 2.85, 7.98], [-1.24, 3.17, 8.9], [-2.86, 2.62, 9.26], [-2.79, 0.83, 9.55], [-5.61, 0.73, 9.49], [-1.41, 7.64, 10.42], [-4.19, 7.62, 10.42], [-3.33, 3.44, 10.73], [-5.65, 6.53, 10.88], [-2.81, 6.43, 10.79], [-2.91, 4.88, 11.63], [-5.55, 2.69, 11.62], [-4.23, 0.92, 11.97], [-1.41, 0.93, 11.96], [-1.45, 4.78, 12.66], [-4.29, 4.86, 12.75], [-5.74, 6.42, 13.02], [-2.81, 1.15, 13.05], [-2.85, 2.78, 13.67], [-5.68, 2.75, 13.81], [-4.2, 3.85, 14.36], [-1.48, 3.85, 14.36], [-2.84, 0.0, 14.36], [-5.68, 4.95, 14.92], [-2.84, 4.91, 15.07], [-2.84, 6.55, 15.67], [-5.68, 1.28, 15.7], [-4.26, 2.87, 16.03], [-1.42, 2.87, 16.03], [-1.42, 6.72, 16.74], [-4.26, 6.72, 16.74], [-5.68, 5.13, 17.07], [-2.84, 2.7, 17.1], [-2.84, 1.06, 17.71], [-5.68, 1.1, 17.86], [-1.48, 0.0, 18.41], [-4.2, 0.0, 18.41], [-2.84, 3.85, 18.41], [-5.68, 6.59, 18.97], [-2.84, 6.64, 19.12], [-2.84, 4.99, 19.72], [-5.68, 2.56, 19.75], [-4.26, 0.97, 20.08], [-1.42, 0.97, 20.08], [-1.42, 4.82, 20.79], [-4.26, 4.82, 20.79], [-5.68, 6.41, 21.13], [-2.84, 1.14, 21.15], [-2.84, 2.79, 21.76], [-5.68, 2.75, 21.91], [-4.2, 3.85, 22.46], [-1.48, 3.85, 22.46], [-2.84, 0.0, 22.46], [-5.66, 4.93, 23.06], [-2.84, 4.9, 23.15], [-2.8, 6.54, 23.76], [-5.75, 1.3, 23.81], [-4.28, 2.83, 24.08], [-1.43, 2.89, 24.15], [-1.4, 6.75, 24.86], [-4.22, 6.77, 24.83], [-5.53, 5.02, 25.21], [-2.88, 2.8, 25.17], [-2.8, 1.25, 26.01], [-5.66, 1.16, 25.96], [-1.41, 0.04, 26.39], [-4.18, 0.07, 26.37], [-3.19, 4.26, 26.07], [-5.6, 6.87, 27.2], [-2.78, 6.86, 27.28], [-2.82, 5.07, 27.57], [-1.23, 4.56, 28.1], [-4.06, 4.75, 28.72], [-5.72, 5.81, 29.04], [-0.1, 1.95, 7.73], [-9.68, 2.85, 7.98], [-6.92, 3.17, 8.9], [-8.54, 2.62, 9.26], [-8.47, 0.83, 9.55], [-11.28, 0.73, 9.49], [-7.09, 7.64, 10.42], [-9.86, 7.62, 10.42], [-9.0, 3.44, 10.73], [-11.33, 6.53, 10.88], [-8.49, 6.43, 10.79], [-8.59, 4.88, 11.63], [-11.23, 2.69, 11.62], [-9.91, 0.92, 11.97], [-7.08, 0.93, 11.96], [-7.12, 4.78, 12.66], [-9.97, 4.86, 12.75], [-0.06, 6.42, 13.02], [-8.49, 1.15, 13.05], [-8.52, 2.78, 13.67], [0.0, 2.75, 13.81], [-9.88, 3.85, 14.36], [-7.15, 3.85, 14.36], [-8.51, 0.0, 14.36], [0.0, 4.95, 14.92], [-8.51, 4.91, 15.07], [-8.51, 6.55, 15.67], [0.0, 1.28, 15.7], [-9.93, 2.87, 16.03], [-7.1, 2.87, 16.03], [-7.1, 6.72, 16.74], [-9.93, 6.72, 16.74], [0.0, 5.13, 17.07], [-8.51, 2.7, 17.1], [-8.51, 1.06, 17.71], [0.0, 1.1, 17.86], [-7.15, 0.0, 18.41], [-9.88, 0.0, 18.41], [-8.51, 3.85, 18.41], [0.0, 6.59, 18.97], [-8.51, 6.64, 19.12], [-8.51, 4.99, 19.72], [0.0, 2.56, 19.75], [-9.93, 0.97, 20.08], [-7.1, 0.97, 20.08], [-7.1, 4.82, 20.79], [-9.93, 4.82, 20.79], [0.0, 6.41, 21.13], [-8.51, 1.14, 21.15], [-8.51, 2.79, 21.76], [0.0, 2.75, 21.91], [-9.88, 3.85, 22.46], [-7.15, 3.85, 22.46], [-8.51, 0.0, 22.46], [-11.34, 4.94, 23.06], [-8.52, 4.91, 23.16], [-8.49, 6.54, 23.77], [-0.03, 1.28, 23.8], [-9.95, 2.85, 24.1], [-7.13, 2.93, 24.2], [-7.09, 6.72, 24.86], [-9.9, 6.73, 24.87], [-11.25, 5.0, 25.22], [-8.59, 2.81, 25.24], [-8.49, 1.23, 26.03], [-11.32, 1.13, 25.96], [-7.09, 0.02, 26.38], [-9.86, 0.04, 26.42], [-9.06, 4.17, 26.25], [-11.28, 6.9, 27.32], [-8.48, 6.83, 27.31], [-8.55, 5.06, 27.67], [-6.95, 4.53, 28.05], [-9.6, 4.83, 29.15], [-0.14, 5.89, 29.19], [-1.53, 4.89, 51.93], [-10.22, 5.04, 52.75], [-1.84, 1.49, 50.2], [-2.8, 6.55, 50.09], [-1.8, 5.29, 47.79], [-10.34, 5.24, 47.79], [-1.8, 1.44, 45.44], [-2.77, 6.52, 45.44], [-1.8, 5.29, 43.1], [-10.34, 5.24, 43.1], [-1.8, 1.44, 40.76], [-2.77, 6.52, 40.76], [-1.8, 5.29, 38.41], [-10.34, 5.24, 38.41], [-1.8, 1.44, 36.07], [-2.77, 6.52, 36.07], [-1.65, 5.38, 33.72], [-10.2, 5.17, 33.56], [-1.56, 1.2, 31.94], [-2.73, 6.44, 31.36], [-5.31, 2.33, 51.93], [-2.65, 2.48, 52.75], [-5.63, 6.62, 50.2], [-6.58, 3.99, 50.09], [-5.59, 2.72, 47.79], [-2.77, 2.67, 47.79], [-5.59, 6.57, 45.44], [-6.55, 3.95, 45.44], [-5.59, 2.72, 43.1], [-2.77, 2.67, 43.1], [-5.59, 6.57, 40.76], [-6.55, 3.95, 40.76], [-5.59, 2.72, 38.41], [-2.77, 2.67, 38.41], [-5.59, 6.57, 36.07], [-6.55, 3.95, 36.07], [-5.6, 2.67, 33.78], [-2.78, 2.8, 33.84], [-5.38, 6.03, 32.22], [-6.34, 3.54, 31.24], [-9.1, 7.46, 51.93], [-6.43, 7.61, 52.75], [-9.41, 4.05, 50.2], [-10.36, 1.42, 50.09], [-9.37, 0.16, 47.79], [-6.55, 0.11, 47.79], [-9.37, 4.0, 45.44], [-10.34, 1.39, 45.44], [-9.37, 0.16, 43.1], [-6.55, 0.11, 43.1], [-9.37, 4.0, 40.76], [-10.34, 1.39, 40.76], [-9.37, 0.16, 38.41], [-6.55, 0.11, 38.41], [-9.37, 4.0, 36.07], [-10.34, 1.39, 36.07], [-9.57, 0.22, 33.57], [-6.72, 0.13, 33.85], [-9.15, 3.86, 31.08], [-10.3, 1.25, 31.02]], "relaxed_positions_A": [[-5.78, 1.95, 7.73], [-4.01, 2.85, 7.98], [-1.24, 3.17, 8.9], [-2.86, 2.62, 9.26], [-2.79, 0.83, 9.55], [-5.61, 0.73, 9.49], [-1.41, 7.64, 10.42], [-4.19, 7.62, 10.42], [-3.33, 3.44, 10.73], [-5.65, 6.53, 10.88], [-2.81, 6.43, 10.79], [-2.91, 4.88, 11.63], [-5.55, 2.69, 11.62], [-4.23, 0.92, 11.97], [-1.41, 0.93, 11.96], [-1.45, 4.78, 12.66], [-4.29, 4.86, 12.75], [-5.74, 6.42, 13.02], [-2.81, 1.15, 13.05], [-2.85, 2.78, 13.67], [-5.68, 2.75, 13.81], [-4.2, 3.85, 14.36], [-1.48, 3.85, 14.36], [-2.84, 0.0, 14.36], [-5.68, 4.95, 14.92], [-2.84, 4.91, 15.07], [-2.84, 6.55, 15.67], [-5.68, 1.28, 15.7], [-4.26, 2.87, 16.03], [-1.42, 2.87, 16.03], [-1.42, 6.72, 16.74], [-4.26, 6.72, 16.74], [-5.68, 5.13, 17.07], [-2.84, 2.7, 17.1], [-2.84, 1.06, 17.71], [-5.68, 1.1, 17.86], [-1.48, 0.0, 18.41], [-4.2, 0.0, 18.41], [-2.84, 3.85, 18.41], [-5.68, 6.59, 18.97], [-2.84, 6.64, 19.12], [-2.84, 4.99, 19.72], [-5.68, 2.56, 19.75], [-4.26, 0.97, 20.08], [-1.42, 0.97, 20.08], [-1.42, 4.82, 20.79], [-4.26, 4.82, 20.79], [-5.68, 6.41, 21.13], [-2.84, 1.14, 21.15], [-2.84, 2.79, 21.76], [-5.68, 2.75, 21.91], [-4.2, 3.85, 22.46], [-1.48, 3.85, 22.46], [-2.84, 0.0, 22.46], [-5.66, 4.94, 23.06], [-2.83, 4.91, 23.15], [-2.8, 6.54, 23.77], [-5.75, 1.3, 23.83], [-4.28, 2.83, 24.08], [-1.43, 2.89, 24.15], [-1.4, 6.77, 24.86], [-4.22, 6.79, 24.82], [-5.53, 5.05, 25.23], [-2.88, 2.81, 25.17], [-2.8, 1.26, 26.02], [-5.66, 1.18, 25.97], [-1.41, 0.05, 26.4], [-4.18, 0.08, 26.38], [-3.18, 4.28, 26.05], [-5.59, 6.84, 27.16], [-2.78, 6.87, 27.28], [-2.81, 5.07, 27.56], [-1.2, 4.56, 28.05], [-4.06, 4.73, 28.7], [-5.72, 5.8, 29.04], [-0.1, 1.95, 7.73], [-9.68, 2.85, 7.98], [-6.92, 3.17, 8.9], [-8.54, 2.62, 9.26], [-8.47, 0.83, 9.55], [-11.28, 0.73, 9.49], [-7.09, 7.64, 10.42], [-9.86, 7.62, 10.42], [-9.0, 3.44, 10.73], [-11.33, 6.53, 10.88], [-8.49, 6.43, 10.79], [-8.59, 4.88, 11.63], [-11.23, 2.69, 11.62], [-9.91, 0.92, 11.97], [-7.08, 0.93, 11.96], [-7.12, 4.78, 12.66], [-9.97, 4.86, 12.75], [-0.06, 6.42, 13.02], [-8.49, 1.15, 13.05], [-8.52, 2.78, 13.67], [0.0, 2.75, 13.81], [-9.88, 3.85, 14.36], [-7.15, 3.85, 14.36], [-8.51, 0.0, 14.36], [0.0, 4.95, 14.92], [-8.51, 4.91, 15.07], [-8.51, 6.55, 15.67], [0.0, 1.28, 15.7], [-9.93, 2.87, 16.03], [-7.1, 2.87, 16.03], [-7.1, 6.72, 16.74], [-9.93, 6.72, 16.74], [0.0, 5.13, 17.07], [-8.51, 2.7, 17.1], [-8.51, 1.06, 17.71], [0.0, 1.1, 17.86], [-7.15, 0.0, 18.41], [-9.88, 0.0, 18.41], [-8.51, 3.85, 18.41], [0.0, 6.59, 18.97], [-8.51, 6.64, 19.12], [-8.51, 4.99, 19.72], [0.0, 2.56, 19.75], [-9.93, 0.97, 20.08], [-7.1, 0.97, 20.08], [-7.1, 4.82, 20.79], [-9.93, 4.82, 20.79], [0.0, 6.41, 21.13], [-8.51, 1.14, 21.15], [-8.51, 2.79, 21.76], [0.0, 2.75, 21.91], [-9.88, 3.85, 22.46], [-7.15, 3.85, 22.46], [-8.51, 0.0, 22.46], [-11.34, 4.94, 23.06], [-8.52, 4.91, 23.15], [-8.49, 6.54, 23.77], [-0.03, 1.28, 23.82], [-9.95, 2.85, 24.09], [-7.14, 2.93, 24.19], [-7.09, 6.74, 24.85], [-9.9, 6.75, 24.87], [-11.25, 5.01, 25.23], [-8.59, 2.82, 25.24], [-8.49, 1.24, 26.04], [-11.32, 1.15, 25.98], [-7.09, 0.02, 26.39], [-9.86, 0.05, 26.43], [-9.07, 4.19, 26.24], [-11.27, 6.89, 27.31], [-8.47, 6.83, 27.31], [-8.54, 5.06, 27.67], [-6.93, 4.52, 27.99], [-9.58, 4.81, 29.13], [-0.11, 5.86, 29.18], [-1.56, 4.87, 51.91], [-10.24, 5.02, 52.73], [-1.87, 1.47, 50.18], [-2.83, 6.53, 50.07], [-1.83, 5.27, 47.77], [-10.37, 5.22, 47.77], [-1.83, 1.42, 45.43], [-2.8, 6.5, 45.43], [-1.83, 5.27, 43.08], [-10.37, 5.22, 43.08], [-1.83, 1.42, 40.74], [-2.8, 6.5, 40.74], [-1.83, 5.27, 38.4], [-10.37, 5.22, 38.4], [-1.83, 1.42, 36.05], [-2.8, 6.5, 36.05], [-1.7, 5.37, 33.7], [-10.24, 5.16, 33.54], [-1.62, 1.15, 31.9], [-2.78, 6.38, 31.29], [-5.34, 2.31, 51.91], [-2.68, 2.46, 52.73], [-5.66, 6.6, 50.18], [-6.61, 3.97, 50.07], [-5.62, 2.7, 47.77], [-2.8, 2.65, 47.77], [-5.62, 6.55, 45.43], [-6.58, 3.93, 45.43], [-5.62, 2.7, 43.08], [-2.8, 2.65, 43.08], [-5.62, 6.55, 40.74], [-6.58, 3.93, 40.74], [-5.62, 2.7, 38.4], [-2.8, 2.65, 38.4], [-5.62, 6.55, 36.05], [-6.58, 3.93, 36.05], [-5.63, 2.63, 33.77], [-2.81, 2.78, 33.8], [-5.38, 5.96, 32.28], [-6.34, 3.5, 31.22], [-9.13, 7.44, 51.91], [-6.46, 7.59, 52.73], [-9.44, 4.03, 50.18], [-10.39, 1.4, 50.07], [-9.4, 0.14, 47.77], [-6.58, 0.09, 47.77], [-9.4, 3.98, 45.43], [-10.37, 1.37, 45.43], [-9.4, 0.14, 43.08], [-6.58, 0.09, 43.08], [-9.4, 3.98, 40.74], [-10.37, 1.37, 40.74], [-9.4, 0.14, 38.4], [-6.58, 0.09, 38.4], [-9.4, 3.98, 36.05], [-10.37, 1.37, 36.05], [-9.61, 0.22, 33.54], [-6.76, 0.09, 33.82], [-9.15, 3.83, 31.14], [-10.33, 1.24, 30.96]], "largest_force_eV_per_A": 0.079}, "notes_on_the_results": {"warnings": ["r²SCAN inverts InSb's bands, at least with spin–orbit coupling, so its shifts are those of its p and s levels at Γ, which were told apart once beforehand. Its edges are less sure for that."]}, "run_times": ["structure search with the learned potential PET-MAD and D3 (210 atoms): 517 s on 16 vCPUs (Intel Xeon).", "r²SCAN+rVV10 potentials and edges of a bulk crystal in our DFT code, 2 runs (2 to 30 atoms): 5 to 7 s each on 16 vCPUs (AMD EPYC).", "HSE06 band edges of a bulk crystal in our DFT code (30 atoms): 16 s on 60 vCPUs (AMD EPYC).", "HSE06 band edges of a bulk crystal in our DFT code (2 atoms): 6 s on 16 vCPUs (AMD EPYC).", "r²SCAN+rVV10 relaxation of a slab in our DFT code, 3 runs (60 to 210 atoms): 58 to 850 s each on 16 vCPUs (AMD EPYC).", "r²SCAN+rVV10 single point of a slab in our DFT code, 3 runs (60 to 210 atoms): 64 to 554 s each on 16 vCPUs (AMD EPYC, Intel Xeon)."]}